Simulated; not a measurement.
{"material": "Fm-3m Rb₂PbCl₆(110) on F-43m BN(110)", "family": "junctions of semiconductors and insulators", "design": {"substrate": "BN F-43m", "film": "Rb2PbCl6", "fit": 1}, "method": "One abrupt interface between two stoichiometric slabs in vacuum, at 0 K, with the film strained to the substrate. Indices are on the axes of each space group's standard setting. Each crystal was relaxed beforehand in r²SCAN+rVV10 in VASP. The learned potential PET-MAD ranked its faces and endings, and with D3 chose the arrangement, and but for magnetic metals and some other magnets set the film's thinning and inner displacements and each slab's far face, which DFT holds as they are. r²SCAN+rVV10 in our DFT code (PAW, 480 eV, dipole correction) relaxed up to 6 Å on each side of the interface, and the same atoms of each slab alone, for up to three pairs of endings. The values are those of the pair with the highest work of separation less the cost of its two cuts, which is the potential's less what the bare slabs gain in DFT. Band edges are those of the unstrained bulk crystals in HSE06, plus any spin–orbit shift from r²SCAN in VASP, lined up by the atoms' potentials in each slab's middle, and followed to the interface along any field there.", "check_against_measurements": {"summary": "The valence offsets were compared with published measurements on 103 pairs, whatever face was measured, and the conduction offsets on 40, many of them derived from measured gaps. They were 0.91 and 0.93 eV off (root mean square). Half of the valence offsets were within 0.38 eV, but 19 missed by over 1 eV, and the worst by 3.9 eV. Sorted afterwards, those with a face that is said to be made neutral by a partly filled plane, or with a warning of a field, did no better than predicting no change, and those with a gap of over 6 eV were about 1.2 eV off. The work and the dipole are unchecked. About a fifth of the library was added after this comparison: most of its magnets, ordered alloys and semimetals, every crystal of over 24 atoms, and those with Pr, Nd or a noble gas.", "properties": {"valence offset": {"bar": "missed, with a mean error in a change of 0.92 eV, against a bar of 0.35 and 1.76 for predicting no change", "least_change_taken_as_resolved": "0.95 eV"}, "conduction offset": {"bar": "missed, with a mean error in a change of 0.70 eV, against a bar of 0.35 and 1.42 for predicting no change", "least_change_taken_as_resolved": "0.95 eV"}}}, "known_limit": "Our DFT code often warns that a k-mesh, which is shifted off Γ, lacks the crystal's symmetry. For 107 bulk crystals with that warning, the HSE06 gaps were within 0.1 eV of VASP's. Its effect on the slabs is untested.", "warnings": ["Nothing tests how far the two crystals would react in time, or whether this interface could be grown. Other faces, endings or oxygen contents can give very different values."], "caution": "Some of these results are doubtful; see the notes after them.", "substrate": {"formula": "BN", "space_group": "F-43m", "lattice_lengths_A": [3.611, 3.611, 3.611], "face": "(110)", "cells_in_the_ending": 1, "outer_planes_before_relaxing": "BN, BN at 1.3 Å, BN at 2.6 Å", "on_the_relaxed_bare_face": "each element's outermost atom lies at a depth of 0.0 Å for N and 0.2 Å for B", "hse06_gap_eV": 5.79, "r2scan_rvv10_gap_without_spin_orbit_coupling_eV": 4.96, "spin_orbit_coupling_included": false, "bare_ionisation_energy_eV": 7.94, "bare_electron_affinity_eV": 2.15}, "film": {"formula": "Rb2PbCl6", "space_group": "Fm-3m", "lattice_lengths_A": [10.141, 10.141, 10.141], "face": "(110)", "cells_in_the_ending": 1, "outer_planes_before_relaxing": "Cl₂, Rb₂PbCl₂ at 1.8 Å (the cut goes through a plane of Cl₄, and leaves it partly filled, with Cl₂)", "on_the_relaxed_bare_face": "each element's outermost atom lies at a depth of 0.0 Å for Cl, 1.6 Å for Pb and 1.9 Å for Rb", "note": "The lattice lengths are the unstrained crystal's, and the bare levels the strained film's.", "hse06_gap_eV": 2.28, "r2scan_rvv10_gap_without_spin_orbit_coupling_eV": 1.46, "spin_orbit_coupling_included": true, "bare_ionisation_energy_eV": 8.31, "bare_electron_affinity_eV": 6.03}, "fit": "1 cell of Rb₂PbCl₆(110) on 8 of BN(110), with [1-10] along [001], in 73.7 Å² and 239 atoms; the film is strained by +0.7% and +0.7% in the plane and −0.2% along its normal", "values": {"valence_offset_eV": -0.8, "conduction_offset_eV": -4.31, "work_of_separation_J_per_m2": 0.23, "shortest_distance_across_A": 2.27, "interface_dipole_eV": -0.43, "alignment": "staggered (type II), with the lower conduction edge in Rb₂PbCl₆ and the higher valence edge in BN"}, "standard_errors": {}, "definitions": {"valence_offset_eV": "The film's valence edge less the substrate's.", "conduction_offset_eV": "The film's conduction edge less the substrate's.", "work_of_separation_J_per_m2": "The energy to part the interface into two relaxed slabs, with the film still strained.", "shortest_distance_across_A": "The shortest distance between an atom of the substrate and one of the film.", "interface_dipole_eV": "How far joining raises the film's levels against the substrate's, from where a common vacuum level puts them."}, "search": ["the learned potential PET-MAD, with D3's dispersion, relaxed 32 placings, and has a work of separation of 0.31 J/m² for this one", "BN ends, before relaxing and in one cell of its face, in BN, BN at 1.3 Å, BN at 2.6 Å", "Rb₂PbCl₆ ends, before relaxing and in one cell of its face, in Cl₂, Rb₂PbCl₂ at 1.8 Å (the cut goes through a plane of Cl₄, and leaves it partly filled, with Cl₂)"], "other_endings": [], "bonding": "shortest distance across 2.27 Å (Cl–B, the film's atom first); contacts within 1.17 times their covalent radii and 0.7 Å of both atoms' shortest: none", "structure": {"cell_A": [[0.0, 7.221, 0.0], [-10.212, 0.0, 0.0], [0.0, 0.0, 53.76]], "symbols": "B N B N B N B N B N B N B N B N B N B N B N B N B N B N B N B N B N B N B N B N B N B N B N B N B N B N B N B N B N B N B N B N B N B N B N B N B N B N B N B N B N B N B N B N B N B N B N B N B N B N B N B N B N B N B N B N B N B N B N B N B N B N B N B N B N B N B N B N B N B N B N B N B N B N B N B N B N B N B N B N B N B N B N B N B N B N B N B N Cl Cl Rb Rb Pb Cl Cl Cl Cl Cl Cl Rb Rb Pb Cl Cl Cl Cl Cl Cl Rb Rb Pb Cl Cl Cl Cl Cl Cl Rb Rb Pb Cl Cl Cl Cl Cl Cl Rb Rb Pb Cl Cl Cl Cl Cl Cl Rb Rb Pb Cl Cl Cl Cl Cl Cl Rb Rb Pb Cl Cl Cl Cl", "substrate_atoms": 176, "positions_from_the_learned_potential_A": [[-7.66, 3.42, 7.43], [-6.38, 2.76, 7.21], [-6.38, 1.8, 8.43], [-7.66, 0.92, 8.45], [-7.66, 7.22, 9.77], [-6.38, 2.71, 9.76], [-6.38, 1.81, 11.03], [-7.66, 0.9, 11.03], [-7.66, 3.61, 12.3], [-6.38, 2.71, 12.3], [-6.38, 1.81, 13.58], [-7.66, 0.9, 13.58], [-7.66, 0.0, 14.86], [-6.38, 2.71, 14.86], [-6.38, 1.81, 16.13], [-7.66, 0.9, 16.13], [-7.66, 7.22, 17.41], [-6.38, 2.7, 17.39], [-6.4, 1.81, 18.73], [-7.66, 0.92, 18.71], [-7.66, 7.11, 19.9], [-6.37, 2.75, 19.92], [-7.66, 7.03, 7.43], [-6.38, 6.38, 7.21], [-6.38, 5.41, 8.43], [-7.66, 4.53, 8.45], [-7.66, 3.61, 9.77], [-6.38, 6.32, 9.76], [-6.38, 5.42, 11.03], [-7.66, 4.51, 11.03], [-7.66, 7.22, 12.3], [-6.38, 6.32, 12.3], [-6.38, 5.42, 13.58], [-7.66, 4.51, 13.58], [-7.66, 3.61, 14.86], [-6.38, 6.32, 14.86], [-6.38, 5.42, 16.13], [-7.66, 4.51, 16.13], [-7.66, 3.6, 17.41], [-6.38, 6.31, 17.39], [-6.4, 5.41, 18.72], [-7.66, 4.53, 18.7], [-7.66, 3.51, 19.93], [-6.37, 6.36, 19.9], [-5.11, 3.42, 7.43], [-3.83, 2.76, 7.21], [-3.83, 1.8, 8.43], [-5.11, 0.92, 8.45], [-5.11, 7.22, 9.77], [-3.83, 2.71, 9.76], [-3.83, 1.81, 11.03], [-5.11, 0.9, 11.03], [-5.11, 3.61, 12.3], [-3.83, 2.71, 12.3], [-3.83, 1.81, 13.58], [-5.11, 0.9, 13.58], [-5.11, 0.0, 14.86], [-3.83, 2.71, 14.86], [-3.83, 1.81, 16.13], [-5.11, 0.9, 16.13], [-5.11, 7.21, 17.38], [-3.83, 2.7, 17.39], [-3.84, 1.79, 18.71], [-5.11, 0.92, 18.69], [-5.11, 7.02, 19.71], [-3.83, 2.74, 19.94], [-5.11, 7.03, 7.43], [-3.83, 6.38, 7.21], [-3.83, 5.41, 8.43], [-5.11, 4.53, 8.45], [-5.11, 3.61, 9.77], [-3.83, 6.32, 9.76], [-3.83, 5.42, 11.03], [-5.11, 4.51, 11.03], [-5.11, 7.22, 12.3], [-3.83, 6.32, 12.3], [-3.83, 5.42, 13.58], [-5.11, 4.51, 13.58], [-5.11, 3.61, 14.86], [-3.83, 6.32, 14.86], [-3.83, 5.42, 16.13], [-5.11, 4.51, 16.13], [-5.11, 3.6, 17.38], [-3.83, 6.31, 17.4], [-3.84, 5.4, 18.72], [-5.11, 4.52, 18.7], [-5.12, 3.4, 19.73], [-3.83, 6.37, 19.96], [-2.55, 3.42, 7.43], [-1.28, 2.76, 7.21], [-1.28, 1.8, 8.43], [-2.55, 0.92, 8.45], [-2.55, 7.22, 9.77], [-1.28, 2.71, 9.76], [-1.28, 1.81, 11.03], [-2.55, 0.9, 11.03], [-2.55, 3.61, 12.3], [-1.28, 2.71, 12.3], [-1.28, 1.81, 13.58], [-2.55, 0.9, 13.58], [-2.55, 0.0, 14.86], [-1.28, 2.71, 14.86], [-1.28, 1.81, 16.13], [-2.55, 0.9, 16.13], [-2.55, 7.21, 17.38], [-1.28, 2.7, 17.4], [-1.28, 1.79, 18.72], [-2.56, 0.91, 18.7], [-2.56, 7.03, 19.73], [-1.29, 2.74, 19.94], [-2.55, 7.03, 7.43], [-1.28, 6.38, 7.21], [-1.28, 5.41, 8.43], [-2.55, 4.53, 8.45], [-2.55, 3.61, 9.77], [-1.28, 6.32, 9.76], [-1.28, 5.42, 11.03], [-2.55, 4.51, 11.03], [-2.55, 7.22, 12.3], [-1.28, 6.32, 12.3], [-1.28, 5.42, 13.58], [-2.55, 4.51, 13.58], [-2.55, 3.61, 14.86], [-1.28, 6.32, 14.86], [-1.28, 5.42, 16.13], [-2.55, 4.51, 16.13], [-2.56, 3.6, 17.38], [-1.28, 6.31, 17.4], [-1.28, 5.4, 18.72], [-2.56, 4.52, 18.71], [-2.56, 3.4, 19.72], [-1.28, 6.37, 19.95], [-0.0, 3.42, 7.43], [-8.94, 2.76, 7.21], [-8.94, 1.8, 8.43], [-0.0, 0.92, 8.45], [-10.21, 7.22, 9.77], [-8.94, 2.71, 9.76], [-8.94, 1.81, 11.03], [-10.21, 0.9, 11.03], [0.0, 3.61, 12.3], [-8.94, 2.71, 12.3], [-8.94, 1.81, 13.58], [-10.21, 0.9, 13.58], [-10.21, 0.0, 14.86], [-8.94, 2.71, 14.86], [-8.94, 1.81, 16.13], [0.0, 0.9, 16.13], [-10.21, 7.21, 17.38], [-8.94, 2.7, 17.4], [-8.93, 1.8, 18.73], [-0.01, 0.92, 18.7], [-0.0, 7.02, 19.71], [-8.95, 2.75, 19.92], [-0.0, 7.03, 7.43], [-8.94, 6.38, 7.21], [-8.94, 5.41, 8.43], [-0.0, 4.53, 8.45], [-10.21, 3.61, 9.77], [-8.94, 6.32, 9.76], [-8.94, 5.42, 11.03], [-10.21, 4.51, 11.03], [0.0, 7.22, 12.3], [-8.94, 6.32, 12.3], [-8.94, 5.42, 13.58], [-10.21, 4.51, 13.58], [-10.21, 3.61, 14.86], [-8.94, 6.32, 14.86], [-8.94, 5.42, 16.13], [0.0, 4.51, 16.13], [-10.21, 3.6, 17.39], [-8.93, 6.31, 17.39], [-8.93, 5.41, 18.72], [-0.01, 4.52, 18.71], [-10.21, 3.4, 19.73], [-8.96, 6.36, 19.9], [-7.62, 0.73, 46.55], [-7.62, 4.5, 46.55], [-5.28, 6.23, 44.62], [-9.94, 6.23, 44.61], [-7.61, 2.62, 44.9], [-10.15, 2.62, 44.78], [-5.07, 2.62, 44.79], [-7.61, 4.37, 43.01], [-7.6, 0.87, 43.01], [-2.5, 4.47, 43.09], [-2.51, 0.78, 43.09], [-10.14, 2.62, 41.24], [-5.08, 2.62, 41.25], [-2.5, 6.23, 41.26], [-5.04, 6.23, 41.23], [-10.17, 6.24, 41.23], [-2.5, 0.81, 39.47], [-2.5, 4.43, 39.47], [-7.61, 0.82, 39.47], [-7.61, 4.42, 39.47], [-5.06, 6.23, 37.68], [-10.16, 6.23, 37.68], [-7.61, 2.62, 37.68], [-10.15, 2.62, 37.68], [-5.07, 2.62, 37.68], [-7.61, 4.42, 35.89], [-7.61, 0.82, 35.89], [-2.5, 4.43, 35.89], [-2.5, 0.81, 35.89], [-10.17, 2.62, 34.1], [-5.05, 2.62, 34.1], [-2.5, 6.23, 34.1], [-5.04, 6.23, 34.1], [-10.18, 6.23, 34.1], [-2.5, 0.81, 32.31], [-2.5, 4.43, 32.31], [-7.61, 0.82, 32.31], [-7.61, 4.42, 32.31], [-5.06, 6.23, 30.52], [-10.16, 6.23, 30.52], [-7.61, 2.62, 30.52], [-10.15, 2.62, 30.52], [-5.07, 2.62, 30.53], [-7.61, 4.42, 28.74], [-7.61, 0.82, 28.74], [-2.5, 4.43, 28.73], [-2.5, 0.81, 28.74], [-10.19, 2.62, 27.05], [-5.02, 2.63, 27.05], [-2.51, 6.23, 26.94], [-5.05, 6.22, 26.93], [-10.18, 6.24, 26.92], [-2.52, 0.79, 25.06], [-2.51, 4.45, 25.08], [-7.57, 0.81, 25.29], [-7.59, 4.56, 25.19], [-5.05, 6.22, 23.43], [-10.17, 6.22, 23.49], [-7.61, 2.63, 23.55], [-10.15, 2.6, 23.47], [-5.06, 2.64, 23.39], [-7.66, 4.49, 21.7], [-7.65, 0.6, 21.83]], "relaxed_positions_A": [[-7.66, 3.42, 7.43], [-6.38, 2.76, 7.21], [-6.38, 1.8, 8.43], [-7.66, 0.92, 8.45], [-7.66, 7.22, 9.77], [-6.38, 2.71, 9.76], [-6.38, 1.81, 11.03], [-7.66, 0.9, 11.03], [-7.66, 3.61, 12.3], [-6.38, 2.71, 12.3], [-6.38, 1.81, 13.58], [-7.66, 0.9, 13.58], [-7.66, 0.0, 14.86], [-6.38, 2.71, 14.86], [-6.38, 1.81, 16.13], [-7.66, 0.9, 16.13], [-7.66, 7.22, 17.4], [-6.39, 2.71, 17.4], [-6.39, 1.8, 18.73], [-7.66, 0.92, 18.72], [-7.66, 7.08, 19.81], [-6.37, 2.74, 19.94], [-7.66, 7.03, 7.43], [-6.38, 6.38, 7.21], [-6.38, 5.41, 8.43], [-7.66, 4.53, 8.45], [-7.66, 3.61, 9.77], [-6.38, 6.32, 9.76], [-6.38, 5.42, 11.03], [-7.66, 4.51, 11.03], [-7.66, 7.22, 12.3], [-6.38, 6.32, 12.3], [-6.38, 5.42, 13.58], [-7.66, 4.51, 13.58], [-7.66, 3.61, 14.86], [-6.38, 6.32, 14.86], [-6.38, 5.42, 16.13], [-7.66, 4.51, 16.13], [-7.66, 3.61, 17.41], [-6.38, 6.31, 17.4], [-6.38, 5.41, 18.73], [-7.66, 4.53, 18.71], [-7.66, 3.47, 19.85], [-6.37, 6.38, 19.93], [-5.11, 3.42, 7.43], [-3.83, 2.76, 7.21], [-3.83, 1.8, 8.43], [-5.11, 0.92, 8.45], [-5.11, 7.22, 9.77], [-3.83, 2.71, 9.76], [-3.83, 1.81, 11.03], [-5.11, 0.9, 11.03], [-5.11, 3.61, 12.3], [-3.83, 2.71, 12.3], [-3.83, 1.81, 13.58], [-5.11, 0.9, 13.58], [-5.11, 0.0, 14.86], [-3.83, 2.71, 14.86], [-3.83, 1.81, 16.13], [-5.11, 0.9, 16.13], [-5.11, 7.21, 17.39], [-3.83, 2.7, 17.4], [-3.83, 1.79, 18.73], [-5.1, 0.92, 18.7], [-5.1, 7.04, 19.73], [-3.82, 2.75, 19.95], [-5.11, 7.03, 7.43], [-3.83, 6.38, 7.21], [-3.83, 5.41, 8.43], [-5.11, 4.53, 8.45], [-5.11, 3.61, 9.77], [-3.83, 6.32, 9.76], [-3.83, 5.42, 11.03], [-5.11, 4.51, 11.03], [-5.11, 7.22, 12.3], [-3.83, 6.32, 12.3], [-3.83, 5.42, 13.58], [-5.11, 4.51, 13.58], [-5.11, 3.61, 14.86], [-3.83, 6.32, 14.86], [-3.83, 5.42, 16.13], [-5.11, 4.51, 16.13], [-5.11, 3.6, 17.39], [-3.83, 6.31, 17.41], [-3.83, 5.4, 18.74], [-5.1, 4.52, 18.71], [-5.11, 3.41, 19.74], [-3.83, 6.38, 19.97], [-2.55, 3.42, 7.43], [-1.28, 2.76, 7.21], [-1.28, 1.8, 8.43], [-2.55, 0.92, 8.45], [-2.55, 7.22, 9.77], [-1.28, 2.71, 9.76], [-1.28, 1.81, 11.03], [-2.55, 0.9, 11.03], [-2.55, 3.61, 12.3], [-1.28, 2.71, 12.3], [-1.28, 1.81, 13.58], [-2.55, 0.9, 13.58], [-2.55, 0.0, 14.86], [-1.28, 2.71, 14.86], [-1.28, 1.81, 16.13], [-2.55, 0.9, 16.13], [-2.56, 7.21, 17.39], [-1.27, 2.7, 17.4], [-1.27, 1.79, 18.73], [-2.55, 0.91, 18.71], [-2.55, 7.04, 19.74], [-1.28, 2.75, 19.95], [-2.55, 7.03, 7.43], [-1.28, 6.38, 7.21], [-1.28, 5.41, 8.43], [-2.55, 4.53, 8.45], [-2.55, 3.61, 9.77], [-1.28, 6.32, 9.76], [-1.28, 5.42, 11.03], [-2.55, 4.51, 11.03], [-2.55, 7.22, 12.3], [-1.28, 6.32, 12.3], [-1.28, 5.42, 13.58], [-2.55, 4.51, 13.58], [-2.55, 3.61, 14.86], [-1.28, 6.32, 14.86], [-1.28, 5.42, 16.13], [-2.55, 4.51, 16.13], [-2.55, 3.6, 17.39], [-1.28, 6.31, 17.4], [-1.27, 5.4, 18.73], [-2.55, 4.53, 18.72], [-2.55, 3.41, 19.74], [-1.28, 6.38, 19.97], [-0.0, 3.42, 7.43], [-8.94, 2.76, 7.21], [-8.94, 1.8, 8.43], [-0.0, 0.92, 8.45], [-10.21, 7.22, 9.77], [-8.94, 2.71, 9.76], [-8.94, 1.81, 11.03], [-10.21, 0.9, 11.03], [0.0, 3.61, 12.3], [-8.94, 2.71, 12.3], [-8.94, 1.81, 13.58], [-10.21, 0.9, 13.58], [-10.21, 0.0, 14.86], [-8.94, 2.71, 14.86], [-8.94, 1.81, 16.13], [0.0, 0.9, 16.13], [-10.21, 7.21, 17.39], [-8.93, 2.7, 17.4], [-8.93, 1.8, 18.73], [0.0, 0.92, 18.7], [-0.0, 7.04, 19.73], [-8.94, 2.74, 19.94], [-0.0, 7.03, 7.43], [-8.94, 6.38, 7.21], [-8.94, 5.41, 8.43], [-0.0, 4.53, 8.45], [-10.21, 3.61, 9.77], [-8.94, 6.32, 9.76], [-8.94, 5.42, 11.03], [-10.21, 4.51, 11.03], [0.0, 7.22, 12.3], [-8.94, 6.32, 12.3], [-8.94, 5.42, 13.58], [-10.21, 4.51, 13.58], [-10.21, 3.61, 14.86], [-8.94, 6.32, 14.86], [-8.94, 5.42, 16.13], [0.0, 4.51, 16.13], [-10.21, 3.6, 17.39], [-8.94, 6.31, 17.4], [-8.93, 5.4, 18.73], [-0.0, 4.53, 18.71], [-10.21, 3.41, 19.74], [-8.95, 6.37, 19.93], [-7.64, 0.76, 46.61], [-7.64, 4.53, 46.62], [-5.3, 6.26, 44.69], [-9.96, 6.26, 44.68], [-7.63, 2.65, 44.96], [-10.17, 2.65, 44.85], [-5.09, 2.65, 44.86], [-7.63, 4.4, 43.08], [-7.62, 0.9, 43.07], [-2.52, 4.49, 43.16], [-2.53, 0.8, 43.16], [-10.16, 2.65, 41.31], [-5.1, 2.65, 41.32], [-2.52, 6.26, 41.32], [-5.06, 6.26, 41.29], [-10.19, 6.26, 41.29], [-2.52, 0.84, 39.54], [-2.52, 4.46, 39.54], [-7.63, 0.85, 39.53], [-7.63, 4.45, 39.54], [-5.08, 6.26, 37.75], [-10.18, 6.26, 37.75], [-7.63, 2.65, 37.75], [-10.17, 2.65, 37.75], [-5.09, 2.65, 37.75], [-7.63, 4.45, 35.96], [-7.63, 0.85, 35.96], [-2.52, 4.46, 35.96], [-2.52, 0.84, 35.96], [-10.19, 2.65, 34.17], [-5.07, 2.65, 34.17], [-2.52, 6.26, 34.17], [-5.06, 6.26, 34.17], [-10.2, 6.26, 34.17], [-2.52, 0.84, 32.38], [-2.52, 4.46, 32.38], [-7.63, 0.85, 32.38], [-7.63, 4.45, 32.38], [-5.08, 6.26, 30.59], [-10.18, 6.26, 30.59], [-7.63, 2.65, 30.59], [-10.17, 2.65, 30.59], [-5.09, 2.65, 30.59], [-7.63, 4.45, 28.8], [-7.63, 0.85, 28.8], [-2.52, 4.46, 28.8], [-2.52, 0.84, 28.8], [-10.19, 2.66, 27.04], [-5.07, 2.67, 27.03], [-2.53, 6.26, 27.01], [-5.06, 6.26, 27.03], [-10.21, 6.27, 27.02], [-2.54, 0.81, 25.18], [-2.54, 4.48, 25.19], [-7.63, 0.95, 25.43], [-7.63, 4.55, 25.3], [-5.12, 6.24, 23.52], [-10.17, 6.23, 23.52], [-7.64, 2.67, 23.57], [-10.19, 2.67, 23.58], [-5.09, 2.68, 23.54], [-7.66, 4.55, 21.85], [-7.65, 0.63, 22.06]], "largest_force_eV_per_A": 0.206}, "notes_on_the_results": {"warnings": ["Rb₂PbCl₆'s bare levels, and so the dipole, are those of its partly filled plane, and may be far from a real surface's. So may the line-up, where the crystals hardly bond."]}, "run_times": ["structure search with the learned potential PET-MAD and D3 (239 atoms): 1,300 s on 16 vCPUs (AMD EPYC).", "r²SCAN+rVV10 potentials and edges of a bulk crystal in our DFT code, 2 runs (2 to 9 atoms): 5 s each on 16 vCPUs (AMD EPYC).", "HSE06 band edges of a bulk crystal in our DFT code, 2 runs (2 to 9 atoms): 6 s each on 16 vCPUs (AMD EPYC).", "r²SCAN+rVV10 relaxation of a slab in our DFT code, 3 runs (63 to 239 atoms): 56 to 1,180 s each on 16 vCPUs (AMD EPYC).", "r²SCAN+rVV10 single point of a slab in our DFT code, 3 runs (63 to 239 atoms): 32 to 141 s each on 16 vCPUs (AMD EPYC)."]}